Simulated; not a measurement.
{"series": "The (110) films of NiAl (CsCl type), with Cl on the upper face", "what_changes": "the thickness", "about": "These values are gathered from the members' own records, and the series may have further members that aren't given here. A pair of members is compared in the methods that have both. The methods disagree on it if two put it in opposite orders, each by more than any stated margin, and it's otherwise too close to tell if one is within that margin. Signs are counted likewise. A percentage is null where the mean size is within the margin. Agreement between methods doesn't show that they're right.", "quantities": [{"quantity": "the ballistic conductance per area along [001], in 1/(fΩ m²)", "methods_and_checks": ["Plane-wave DFT in VASP, for perfect, free-standing cuts through the crystal, relaxed in r²SCAN, and scaled to each other method's lattice. The cover has one atom in each repeat of the bare film, or 8.6 per nm². It's perfectly ordered, so it changes the bands but scatters nothing. Its atoms lie 2.9 Å apart, in rows that are 4.0 Å apart and run at 0° to [001] and 90° to [1-10]. Sizes are nominal. The ballistic conductance counts the open channels at 300 K, and isn't a resistivity. It hasn't been checked against measurements."], "members": [{"member": "0.61 nm, of Al3Ni3Cl", "note": "Cl atoms this close in their rows probably repel one another, so they bind more weakly than in a sparser cover, and their overlap may be much of the change in conductance.", "r²SCAN": 0.794, "PBEsol": 0.802, "RPBE": 0.78}, {"member": "1.21 nm, of Al6Ni6Cl", "note": "Cl atoms this close in their rows probably repel one another, so they bind more weakly than in a sparser cover, and their overlap may be much of the change in conductance.", "r²SCAN": 0.886, "PBEsol": 0.905, "RPBE": 0.874}], "agreement": {"margin": 0.03, "all methods": {"on_each_member's_sign": {"agree": 2, "disagree": 0}, "on_each_pair's_order": {"agree": 1, "disagree": 0}}, "PBEsol against r²SCAN": {"on_each_member's_sign": {"agree": 2, "disagree": 0}, "on_each_pair's_order": {"agree": 1, "disagree": 0}, "mean_difference": 0.0135, "mean_absolute_difference_as_percent_of_the_mean_size": 1.6, "mean_absolute_difference_in_changes_between_members_as_percent_of_their_mean_size": 12.0}, "RPBE against r²SCAN": {"on_each_member's_sign": {"agree": 2, "disagree": 0}, "on_each_pair's_order": {"agree": 1, "disagree": 0}, "mean_difference": -0.013, "mean_absolute_difference_as_percent_of_the_mean_size": 1.5, "mean_absolute_difference_in_changes_between_members_as_percent_of_their_mean_size": 2.2}}}, {"quantity": "the ballistic conductance per area along [1-10], in 1/(fΩ m²)", "methods_and_checks": ["Plane-wave DFT in VASP, for perfect, free-standing cuts through the crystal, relaxed in r²SCAN, and scaled to each other method's lattice. The cover has one atom in each repeat of the bare film, or 8.6 per nm². It's perfectly ordered, so it changes the bands but scatters nothing. Its atoms lie 2.9 Å apart, in rows that are 4.0 Å apart and run at 0° to [001] and 90° to [1-10]. Sizes are nominal. The ballistic conductance counts the open channels at 300 K, and isn't a resistivity. It hasn't been checked against measurements."], "members": [{"member": "0.61 nm, of Al3Ni3Cl", "note": "Cl atoms this close in their rows probably repel one another, so they bind more weakly than in a sparser cover, and their overlap may be much of the change in conductance.", "r²SCAN": 0.604, "PBEsol": 0.629, "RPBE": 0.62}, {"member": "1.21 nm, of Al6Ni6Cl", "note": "Cl atoms this close in their rows probably repel one another, so they bind more weakly than in a sparser cover, and their overlap may be much of the change in conductance.", "r²SCAN": 0.664, "PBEsol": 0.682, "RPBE": 0.672}], "agreement": {"margin": 0.03, "all methods": {"on_each_member's_sign": {"agree": 2, "disagree": 0}, "on_each_pair's_order": {"agree": 1, "disagree": 0}}, "PBEsol against r²SCAN": {"on_each_member's_sign": {"agree": 2, "disagree": 0}, "on_each_pair's_order": {"agree": 1, "disagree": 0}, "mean_difference": 0.0215, "mean_absolute_difference_as_percent_of_the_mean_size": 3.4, "mean_absolute_difference_in_changes_between_members_as_percent_of_their_mean_size": 11.7}, "RPBE against r²SCAN": {"on_each_member's_sign": {"agree": 2, "disagree": 0}, "on_each_pair's_order": {"agree": 1, "disagree": 0}, "mean_difference": 0.012, "mean_absolute_difference_as_percent_of_the_mean_size": 1.9, "mean_absolute_difference_in_changes_between_members_as_percent_of_their_mean_size": 13.3}}}, {"quantity": "the adsorption energy over half a molecule, in eV", "methods_and_checks": ["Plane-wave DFT in VASP, for perfect, free-standing cuts through the crystal, relaxed in r²SCAN, and scaled to each other method's lattice. The cover has one atom in each repeat of the bare film, or 8.6 per nm². It's perfectly ordered, so it changes the bands but scatters nothing. Its atoms lie 2.9 Å apart, in rows that are 4.0 Å apart and run at 0° to [001] and 90° to [1-10]. Sizes are nominal. The ballistic conductance counts the open channels at 300 K, and isn't a resistivity. It hasn't been checked against measurements."], "members": [{"member": "0.61 nm, of Al3Ni3Cl", "note": "Cl atoms this close in their rows probably repel one another, so they bind more weakly than in a sparser cover, and their overlap may be much of the change in conductance.", "r²SCAN": -1.78, "PBEsol": -1.77, "RPBE": -1.38}, {"member": "1.21 nm, of Al6Ni6Cl", "note": "Cl atoms this close in their rows probably repel one another, so they bind more weakly than in a sparser cover, and their overlap may be much of the change in conductance.", "r²SCAN": -1.74, "PBEsol": -1.73, "RPBE": -1.33}], "agreement": {"margin": 0.03, "all methods": {"on_each_member's_sign": {"agree": 2, "disagree": 0}, "on_each_pair's_order": {"agree": 1, "disagree": 0}}, "PBEsol against r²SCAN": {"on_each_member's_sign": {"agree": 2, "disagree": 0}, "on_each_pair's_order": {"agree": 1, "disagree": 0}, "mean_difference": 0.01, "mean_absolute_difference_as_percent_of_the_mean_size": 0.6, "mean_absolute_difference_in_changes_between_members_as_percent_of_their_mean_size": 0.0}, "RPBE against r²SCAN": {"on_each_member's_sign": {"agree": 2, "disagree": 0}, "on_each_pair's_order": {"agree": 1, "disagree": 0}, "mean_difference": 0.405, "mean_absolute_difference_as_percent_of_the_mean_size": 23.0, "mean_absolute_difference_in_changes_between_members_as_percent_of_their_mean_size": 25.0}}}]}